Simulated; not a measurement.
{"formula": "PbZr3O7", "space_group": "P2_1/m", "property": "infrared spectrum", "method": {"name": "r²SCAN, from the harmonic vibrations at Γ and the Born charges", "program": "dft", "known_error": "In our tests of r²SCAN on 200 measured infrared and Raman lines of 41 crystals, half of the frequencies were within 1.6% and nine in ten within 7%, soft ones worst, but no intensity was compared with a measurement."}, "notes": ["By symmetry, the optical modes are 22Ag + 11Bg, seen in Raman spectra alone; and 10Au + 20Bu, seen in infrared spectra alone.", "Only a few kinds of bond are examined in naming a mode's motion, so it may also stretch others.", "The lines are at their harmonic, transverse frequencies, and a negative one is imaginary. Stability away from Γ wasn't calculated. Intensities are areas, averaged over directions and for a mole of the formula as it's written. A relative one has the largest as 100, and is null where symmetry forbids the line. Brackets give the direction of the field that is absorbed. Only the main shares of the kinetic energy are given.", "The values leave out spin–orbit coupling.", "The remaining notes are on the crystal's structure and ground state.", "The gap in r²SCAN is typically 20 to 30% too narrow, by our tests.", "With spin–orbit coupling a gap in r²SCAN is usually too narrow, so it needn't be nearer the real one than the gap without."], "caution": "Some of these results are doubtful; see the notes after them.", "structure": {"cell": {"a": 7.059, "b": 4.005, "c": 11.647, "beta": 97.64}, "sites": [["Pb", "2e", 0.0164, 0.25, 0.3705], ["Zr", "2e", 0.3125, 0.25, 0.9318], ["Zr", "2e", 0.4498, 0.25, 0.6061], ["Zr", "2e", 0.7623, 0.25, 0.8429], ["O", "2e", 0.0509, 0.25, 0.8592], ["O", "2e", 0.1561, 0.25, 0.5575], ["O", "2e", 0.2455, 0.25, 0.1087], ["O", "2e", 0.4475, 0.25, 0.7863], ["O", "2e", 0.5294, 0.25, 0.4312], ["O", "2e", 0.6391, 0.25, 0.0162], ["O", "2e", 0.7484, 0.25, 0.6712]], "relaxed_in": "r²SCAN", "starting_structure": "a guess, made by putting other elements into another crystal's structure, and relaxing or resizing it with learned potentials"}, "values": {"infrared_active_lines": 30, "strongest_line_cm-1": null, "as_calculated_for_the_unstable_structure": {"strongest_line_cm-1": 448, "its_intensity_km_per_mol": 2228, "total_intensity_km_per_mol": 14578, "highest_polar_longitudinal_frequency_cm-1": 867, "lines": [{"frequency_cm-1": -39, "symmetry": "Au (∥ b)", "relative_intensity": 10, "raman_active": false, "kinetic_energy": "Pb 60%, Zr 21%, O 19%"}, {"frequency_cm-1": -25, "symmetry": "Bg", "relative_intensity": null, "raman_active": true, "kinetic_energy": "Pb 93%"}, {"frequency_cm-1": 50, "symmetry": "Ag", "relative_intensity": null, "raman_active": true, "kinetic_energy": "Pb 96%"}, {"frequency_cm-1": 61, "symmetry": "Bu (⊥ b)", "relative_intensity": 4, "raman_active": false, "kinetic_energy": "Pb 60%, Zr 25%"}, {"frequency_cm-1": 62, "symmetry": "Au (∥ b)", "relative_intensity": 0, "raman_active": false, "kinetic_energy": "Zr 70%, O 27%"}, {"frequency_cm-1": 68, "symmetry": "Bu (⊥ b)", "relative_intensity": 0, "raman_active": false, "kinetic_energy": "Pb 49%, Zr 39%"}, {"frequency_cm-1": 94, "symmetry": "Ag", "relative_intensity": null, "raman_active": true, "kinetic_energy": "Zr 51%, Pb 29%, O 21%"}, {"frequency_cm-1": 100, "symmetry": "Bg", "relative_intensity": null, "raman_active": true, "kinetic_energy": "Zr 79%, O 19%"}, {"frequency_cm-1": 113, "symmetry": "Ag", "relative_intensity": null, "raman_active": true, "kinetic_energy": "Pb 59%, Zr 23%, O 18%"}, {"frequency_cm-1": 119, "symmetry": "Bu (⊥ b)", "relative_intensity": 5, "raman_active": false, "kinetic_energy": "Zr 51%, O 38%"}, {"frequency_cm-1": 141, "symmetry": "Au (∥ b)", "relative_intensity": 7, "raman_active": false, "kinetic_energy": "Zr 54%, O 45%"}, {"frequency_cm-1": 145, "symmetry": "Ag", "relative_intensity": null, "raman_active": true, "kinetic_energy": "Zr 82%, O 16%"}, {"frequency_cm-1": 151, "symmetry": "Ag", "relative_intensity": null, "raman_active": true, "kinetic_energy": "O 64%, Zr 34%"}, {"frequency_cm-1": 153, "symmetry": "Bg", "relative_intensity": null, "raman_active": true, "kinetic_energy": "Zr 73%, O 26%"}, {"frequency_cm-1": 158, "symmetry": "Bg", "relative_intensity": null, "raman_active": true, "kinetic_energy": "O 52%, Zr 47%"}, {"frequency_cm-1": 163, "symmetry": "Bu (⊥ b)", "relative_intensity": 9, "raman_active": false, "kinetic_energy": "Zr 53%, O 47%"}, {"frequency_cm-1": 166, "symmetry": "Au (∥ b)", "relative_intensity": 6, "raman_active": false, "kinetic_energy": "Zr 60%, O 40%"}, {"frequency_cm-1": 173, "symmetry": "Ag", "relative_intensity": null, "raman_active": true, "kinetic_energy": "O 57%, Zr 43%"}, {"frequency_cm-1": 177, "symmetry": "Bg", "relative_intensity": null, "raman_active": true, "kinetic_energy": "O 58%, Zr 40%"}, {"frequency_cm-1": 193, "symmetry": "Au (∥ b)", "relative_intensity": 10, "raman_active": false, "kinetic_energy": "O 89%"}, {"frequency_cm-1": 199, "symmetry": "Ag", "relative_intensity": null, "raman_active": true, "kinetic_energy": "Zr 80%, O 18%"}, {"frequency_cm-1": 199, "symmetry": "Bg", "relative_intensity": null, "raman_active": true, "kinetic_energy": "O 71%, Zr 29%"}, {"frequency_cm-1": 216, "symmetry": "Bu (⊥ b)", "relative_intensity": 3, "raman_active": false, "kinetic_energy": "Zr 55%, O 45%"}, {"frequency_cm-1": 234, "symmetry": "Au (∥ b)", "relative_intensity": 29, "raman_active": false, "kinetic_energy": "O 88%"}, {"frequency_cm-1": 234, "symmetry": "Ag", "relative_intensity": null, "raman_active": true, "kinetic_energy": "O 52%, Zr 44%"}, {"frequency_cm-1": 244, "symmetry": "Bg", "relative_intensity": null, "raman_active": true, "kinetic_energy": "O 81%, Zr 18%"}, {"frequency_cm-1": 244, "symmetry": "Bu (⊥ b)", "relative_intensity": 4, "raman_active": false, "kinetic_energy": "Zr 53%, O 47%"}, {"frequency_cm-1": 261, "symmetry": "Bu (⊥ b)", "relative_intensity": 33, "raman_active": false, "kinetic_energy": "O 77%, Zr 23%"}, {"frequency_cm-1": 265, "symmetry": "Ag", "relative_intensity": null, "raman_active": true, "kinetic_energy": "O 54%, Zr 44%"}, {"frequency_cm-1": 275, "symmetry": "Bu (⊥ b)", "relative_intensity": 5, "raman_active": false, "kinetic_energy": "O 64%, Zr 34%"}, {"frequency_cm-1": 276, "symmetry": "Au (∥ b)", "relative_intensity": 0, "raman_active": false, "kinetic_energy": "O 97%"}, {"frequency_cm-1": 282, "symmetry": "Bg", "relative_intensity": null, "raman_active": true, "kinetic_energy": "O 98%"}, {"frequency_cm-1": 292, "symmetry": "Ag", "relative_intensity": null, "raman_active": true, "kinetic_energy": "O 68%, Zr 31%"}, {"frequency_cm-1": 299, "symmetry": "Bu (⊥ b)", "relative_intensity": 40, "raman_active": false, "kinetic_energy": "O 55%, Zr 43%"}, {"frequency_cm-1": 313, "symmetry": "Ag", "relative_intensity": null, "raman_active": true, "kinetic_energy": "O 57%, Zr 43%"}, {"frequency_cm-1": 321, "symmetry": "Bu (⊥ b)", "relative_intensity": 39, "raman_active": false, "kinetic_energy": "O 66%, Zr 33%", "motion": "stretches Zr–O"}, {"frequency_cm-1": 325, "symmetry": "Ag", "relative_intensity": null, "raman_active": true, "kinetic_energy": "O 62%, Zr 37%"}, {"frequency_cm-1": 341, "symmetry": "Bu (⊥ b)", "relative_intensity": 36, "raman_active": false, "kinetic_energy": "O 92%"}, {"frequency_cm-1": 343, "symmetry": "Ag", "relative_intensity": null, "raman_active": true, "kinetic_energy": "O 80%, Zr 20%"}, {"frequency_cm-1": 350, "symmetry": "Bu (⊥ b)", "relative_intensity": 72, "raman_active": false, "kinetic_energy": "O 64%, Zr 36%"}, {"frequency_cm-1": 386, "symmetry": "Bu (⊥ b)", "relative_intensity": 53, "raman_active": false, "kinetic_energy": "O 86%", "motion": "stretches Zr–O"}, {"frequency_cm-1": 389, "symmetry": "Ag", "relative_intensity": null, "raman_active": true, "kinetic_energy": "O 83%, Zr 17%", "motion": "stretches Zr–O"}, {"frequency_cm-1": 413, "symmetry": "Ag", "relative_intensity": null, "raman_active": true, "kinetic_energy": "O 94%", "motion": "stretches Zr–O"}, {"frequency_cm-1": 442, "symmetry": "Ag", "relative_intensity": null, "raman_active": true, "kinetic_energy": "O 97%", "motion": "stretches Zr–O"}, {"frequency_cm-1": 448, "symmetry": "Au (∥ b)", "relative_intensity": 100, "raman_active": false, "kinetic_energy": "O 88%", "motion": "stretches Zr–O"}, {"frequency_cm-1": 452, "symmetry": "Bu (⊥ b)", "relative_intensity": 27, "raman_active": false, "kinetic_energy": "O 91%", "motion": "stretches Zr–O"}, {"frequency_cm-1": 461, "symmetry": "Ag", "relative_intensity": null, "raman_active": true, "kinetic_energy": "O 93%", "motion": "stretches Zr–O"}, {"frequency_cm-1": 467, "symmetry": "Bu (⊥ b)", "relative_intensity": 11, "raman_active": false, "kinetic_energy": "O 98%", "motion": "stretches Zr–O"}, {"frequency_cm-1": 473, "symmetry": "Ag", "relative_intensity": null, "raman_active": true, "kinetic_energy": "O 90%", "motion": "stretches Zr–O"}, {"frequency_cm-1": 478, "symmetry": "Bg", "relative_intensity": null, "raman_active": true, "kinetic_energy": "O 92%", "motion": "stretches Zr–O"}, {"frequency_cm-1": 480, "symmetry": "Bu (⊥ b)", "relative_intensity": 13, "raman_active": false, "kinetic_energy": "O 96%", "motion": "stretches Zr–O"}, {"frequency_cm-1": 489, "symmetry": "Au (∥ b)", "relative_intensity": 57, "raman_active": false, "kinetic_energy": "O 91%", "motion": "stretches Zr–O"}, {"frequency_cm-1": 540, "symmetry": "Ag", "relative_intensity": null, "raman_active": true, "kinetic_energy": "O 97%", "motion": "stretches Zr–O"}, {"frequency_cm-1": 571, "symmetry": "Au (∥ b)", "relative_intensity": 0, "raman_active": false, "kinetic_energy": "O 97%", "motion": "stretches Zr–O"}, {"frequency_cm-1": 579, "symmetry": "Bu (⊥ b)", "relative_intensity": 22, "raman_active": false, "kinetic_energy": "O 93%", "motion": "stretches Zr–O"}, {"frequency_cm-1": 583, "symmetry": "Bu (⊥ b)", "relative_intensity": 1, "raman_active": false, "kinetic_energy": "O 84%", "motion": "stretches Zr–O"}, {"frequency_cm-1": 597, "symmetry": "Ag", "relative_intensity": null, "raman_active": true, "kinetic_energy": "O 92%", "motion": "stretches Zr–O"}, {"frequency_cm-1": 608, "symmetry": "Bg", "relative_intensity": null, "raman_active": true, "kinetic_energy": "O 98%", "motion": "stretches Zr–O"}, {"frequency_cm-1": 616, "symmetry": "Bg", "relative_intensity": null, "raman_active": true, "kinetic_energy": "O 98%", "motion": "stretches Zr–O"}, {"frequency_cm-1": 657, "symmetry": "Bu (⊥ b)", "relative_intensity": 20, "raman_active": false, "kinetic_energy": "O 97%", "motion": "stretches Zr–O"}, {"frequency_cm-1": 713, "symmetry": "Ag", "relative_intensity": null, "raman_active": true, "kinetic_energy": "O 91%", "motion": "stretches Zr–O"}, {"frequency_cm-1": 798, "symmetry": "Ag", "relative_intensity": null, "raman_active": true, "kinetic_energy": "O 95%", "motion": "stretches Zr–O"}, {"frequency_cm-1": 800, "symmetry": "Bu (⊥ b)", "relative_intensity": 36, "raman_active": false, "kinetic_energy": "O 96%", "motion": "stretches Zr–O"}]}}, "ground_state": {"method": "r²SCAN", "program": "dft", "energy_above_hull_meV_per_atom": 58, "magnetic_order": "none"}, "notes_on_the_results": {"notes": ["No line or strength counts as a value, since the structure is unstable.", "The Born charges, as means over directions and each element's atoms, are 3.09 for Pb, 5.40 for Zr and −2.76 for O. A line's dipole needn't follow from the mean Born charges, since their principal values run from 2.37 to 3.78 for Pb and from −5.36 to −1.05 for O.", "An imaginary frequency means that in r²SCAN the crystal would distort along that vibration. Moving the atoms along the vibration at 39i cm⁻¹ would lower the space group to P2_1."]}, "run_times": {"this_property": ["r²SCAN DFPT Γ-point phonons, permittivity and Born charges with their ground state (22 atoms, 30 k-points, further k-points of its own for the field's response): 49 s on 16 vCPUs (AMD EPYC).", "r²SCAN DFPT Γ-point phonons with their ground state (22 atoms, 120 k-points): 85 s on 16 vCPUs (AMD EPYC).", "Together these used 36 vCPU-minutes."]}}